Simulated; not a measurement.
{"formula": "Cs2CuCl7", "space_group": "I4/mmm", "property": "orbital make-up of the electronic states", "method": {"name": "r²SCAN+rVV10, with Löwdin's projections of the states", "program": "our DFT code", "known_error": "In our tests on 61 crystals, our DFT code and VASP agreed within 0.05 eV on a centre and 1 point on a share nine times in ten, but another choice of orbitals often changes a share by 10 to 60% of itself, and typically moves a centre by 0.1 eV, or by 0.3 for an early metal's d and 0.7 for a metal's p."}, "notes": ["Our DFT code projects the states on free atoms' orbitals, made orthogonal by Löwdin's method, and our own script averages over energy, so counts and shares are approximate.", "A shell's centre is the mean energy of the middle 80% of its filled states, over all its element's atoms, and its marks are the means around their 10% and 90% points. Its count includes its share of the bonds, so a formally empty shell has one too.", "Energies are from the valence-band top, and states are counted down to −12 eV, or −17 for Cs 5p and Cl 3p. A shell may have gaps between its marks, so its centre is a mean and needn't be a level. Weight in a distant band can pull a mark far out, and the centre too.", "The shares of the highest filled and the lowest empty state are means over any states that are degenerate with them. Those within 0.3 eV can differ, since a flatter band nearby can outweigh that state.", "The rest of the states lies in shells that aren't named, such as most elements' outer s, or in no orbital, as between the atoms. Most metals' empty p shells aren't projected on, so their neighbours' counts and shares take in part of that weight.", "The empty d shell of Cs isn't projected on, so the other atoms' shares take in part of that weight.", "These states are calculated without spin–orbit coupling, which would split Cs 5p.", "The remaining notes are on the crystal's structure and ground state.", "DFT overbinds the Cl₃⁻ ion. In our test of the free ion, Cl⁻ and Cl₂ bind by 1.07 eV in CCSD(T), but by 1.50 in r²SCAN and 1.29 in HSE06. So a crystal that holds it can seem more stable than it is, by about that difference for each ion. In our tests on three salts of Br₃⁻ and I₃⁻, which are measured from the solid halogens, r²SCAN and HSE06 differed by under 0.1 eV, against 0.6 to 0.7 for those of F₃⁻.", "r²SCAN+rVV10 puts Cu's and Ag's filled d levels too high, so such a compound's gap is typically 1 to 2 eV too narrow, and can close."], "values": {"filled_shells": {"Cs 5p": {"electrons_per_atom": 6.0, "centre_eV": -6.1, "lower_mark_eV": -6.2, "upper_mark_eV": -5.9}, "Cu 3d": {"electrons_per_atom": 9.3, "centre_eV": -2.64, "lower_mark_eV": -4.1, "upper_mark_eV": -0.9}, "Cl 3p": {"electrons_per_atom": 5.4, "centre_eV": -1.68, "lower_mark_eV": -4.3, "upper_mark_eV": -0.3}}, "shares_within_0.3_eV_of_the_valence_band_top_percent": {"Cl 3p": 96, "Cu 3d": 3, "the rest": 2}, "shares_within_0.3_eV_of_the_conduction_band_bottom_percent": {"Cl 3p": 69, "Cu 3d": 29, "the rest": 2}, "shares_of_the_highest_filled_state_percent": {"Cl 3p": 98, "the rest": 2}, "shares_of_the_lowest_empty_state_percent": {"Cl 3p": 64, "Cu 3d": 32, "the rest": 3}}, "structure": {"cell": {"a": 7.421, "c": 10.328}, "sites": [["Cs", "4d", 0, 0.5, 0.25], ["Cu", "2a", 0, 0, 0], ["Cl", "2b", 0, 0, 0.5], ["Cl", "4e", 0, 0, 0.2786], ["Cl", "8h", 0.2076, 0.2076, 0]], "relaxed_in": "r²SCAN+rVV10", "starting_structure": "a guess, made by putting other elements into another crystal's structure, and relaxing or resizing it with learned potentials"}, "ground_state": {"method": "r²SCAN+rVV10", "program": "our DFT code", "energy_above_hull_meV_per_atom": 0, "magnetic_order": "none"}, "notes_on_the_results": {"notes": ["The highest energy at which Cs 5p holds most of the states is −5.99 eV, and the next band begins 0.80 eV above that."]}, "run_times": {"this_property": ["Our DFT code, r²SCAN+rVV10 single point with density of states (10 atoms, 5×5×5 k-mesh, 11×11×11 k-mesh for the density of states): 14 s on 16 vCPUs (AMD EPYC)."]}}